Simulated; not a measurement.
{"formula": "Y2MoC2", "space_group": "P4_2/mnm", "property": "Bader charges", "method": {"name": "r²SCAN, with Bader's analysis of the density", "program": "our DFT code", "known_error": "In our tests on over 100 crystals, our DFT code's and VASP's mean charges of an element differed by 0.01 e in the median, and by about 0.3 e at most, in perchlorates, where our DFT code's match a calculation with all the electrons."}, "notes": ["A Bader charge is not an oxidation state: in a salt it's usually smaller, and in an alloy it also counts how the atoms share the space.", "Our own script averages the atoms' charges, and gives any maximum of the density on a bond between two like atoms of a non-metal or metalloid to those atoms.", "Electrons between the atoms, as in an electride, count as an atom's unless the density has a maximum there."], "values": {"mean_charges_e": {"Y": 1.57, "Mo": 0.66, "C": -1.9}, "mean_basin_volumes_Å3": {"Y": 15.9, "Mo": 18.3, "C": 15.6}}, "structure": {"cell": {"a": 5.736, "c": 9.888}, "sites": [["Y", "8j", 0.2008, 0.2008, 0.3433], ["Mo", "4f", 0.1759, 0.1759, 0], ["C", "4c", 0, 0.5, 0], ["C", "4e", 0, 0, 0.1547]], "relaxed_in": "r²SCAN", "starting_structure": "a guess, made by putting other elements into another crystal's structure, and relaxing or resizing it with learned potentials"}, "ground_state": {"method": "r²SCAN", "program": "our DFT code", "energy_above_hull_meV_per_atom": 6, "magnetic_order": "none"}, "run_times": {"this_property": ["Our DFT code, r²SCAN single point with Bader charges (20 atoms, 294 k-points): 14 s on 16 vCPUs (AMD EPYC)."]}}